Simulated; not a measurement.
{"formula": "Y2Ni3Al9", "space_group": "Cmcm", "property": "orbital make-up of the electronic states", "method": {"name": "r²SCAN, with Löwdin's projections of the states", "program": "our DFT code", "known_error": "In our tests on 61 crystals, our DFT code and VASP agreed within 0.05 eV on a centre and 1 point on a share nine times in ten, but another choice of orbitals often changes a share by 10 to 60% of itself, and typically moves a centre by 0.1 eV, or by 0.3 for an early metal's d and 0.7 for a metal's p."}, "notes": ["Our DFT code projects the states on free atoms' orbitals, made orthogonal by Löwdin's method, and our own script averages over energy, so counts and shares are approximate.", "A shell's centre is the mean energy of the middle 80% of its filled states, over all its element's atoms, and its marks are the means around their 10% and 90% points. Its count includes its share of the bonds, so a formally empty shell has one too.", "Energies are from the Fermi level, and states are counted down to −12 eV, or −17 for Y 4d and Al 3p. A shell may have gaps between its marks, so its centre is a mean and needn't be a level. Weight in a distant band can pull a mark far out, and the centre too.", "Densities of states are of both spins, and are converged to about 5%, except beside narrow peaks and in dips. Those at the Fermi level are averaged over about 0.1 eV, so beside a steep edge they take in its tail.", "The rest of the states lies in shells that aren't named, such as most elements' outer s, or in no orbital, as between the atoms. Most metals' empty p shells aren't projected on, so their neighbours' counts and shares take in part of that weight.", "The d shell of Y is wide enough to take in part of the neighbours' states, so its weight in the filled states and at the Fermi level can be too high."], "structure": {"cell": {"a": 12.754, "b": 7.467, "c": 9.229}, "sites": [["Y", "8g", 0.16, 0.1689, 0.25], ["Ni", "4a", 0, 0, 0], ["Ni", "8e", 0.329, 0, 0], ["Al", "4c", 0, 0.8726, 0.25], ["Al", "8f", 0, 0.3322, 0.0429], ["Al", "8g", 0.1061, 0.5546, 0.25], ["Al", "16h", 0.1684, 0.1665, 0.5708]], "relaxed_in": "r²SCAN", "starting_structure": "a guess, made by putting other elements into another crystal's structure, and relaxing or resizing it with learned potentials"}, "values": {"filled_shells": {"Y 4d": {"electrons_per_atom": 2.6, "centre_eV": -2.89, "lower_mark_eV": -6.5, "upper_mark_eV": -0.7}, "Ni 3d": {"electrons_per_atom": 8.9, "centre_eV": -2.94, "lower_mark_eV": -4.1, "upper_mark_eV": -1.9}, "Al 3p": {"electrons_per_atom": 2.2, "centre_eV": -4.19, "lower_mark_eV": -8.3, "upper_mark_eV": -1.5}}, "states_at_the_fermi_level_per_eV_per_atom": 0.48, "mean_states_per_eV_per_atom_in_ranges_from_the_fermi_level": {"−1.5 to 0 eV": 0.23, "−0.3 to 0 eV": 0.26, "0 to 0.3 eV": 0.49, "0 to 1.5 eV": 0.48}, "shares_at_the_fermi_level_percent": {"Y 4d": 32, "Al 3p": 31, "Ni 3d": 26, "the rest": 12}, "states_at_the_fermi_level_per_eV_per_atom_of_its_element": {"Y 4d": 1.08, "Ni 3d": 0.57, "Al 3p": 0.23}}, "ground_state": {"method": "r²SCAN", "program": "our DFT code", "energy_above_hull_meV_per_atom": 13, "magnetic_order": "none"}, "notes_on_the_results": {"notes": ["Within 1.5 eV of the Fermi level the density of states, per eV and atom and averaged over about 0.1 eV, is highest (0.58) at +0.95 eV. Within 1.5 eV of the Fermi level it is lowest (0.057) at −0.40 eV."]}, "run_times": {"this_property": ["Our DFT code, r²SCAN single point with density of states (28 atoms, 144 k-points, 700-point k-mesh for the density of states): 63 s on 16 vCPUs (AMD EPYC)."]}}